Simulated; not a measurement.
{"series": "Adsorption of compounds of Mo on TiN(111), with a full layer of NH in the places of the next N", "what_changes": "the ligands", "about": "These values are gathered from the members' own records, and the series may have further members that aren't given here. A pair of members is compared in the methods that have both. The methods disagree on it if two put it in opposite orders, each by more than any stated margin, and it's otherwise too close to tell if one is within that margin. Signs are counted likewise. A percentage is null where the mean size is within the margin. Agreement between methods doesn't show that they're right.", "quantities": [{"quantity": "adsorption energy, in eV", "methods_and_checks": ["Plane-wave PAW DFT, with one adsorbate in a periodic slab's cell. A learned potential proposed the poses, r²SCAN+rVV10 relaxed the best, and the other functionals took its lowest structure, which they relaxed again on metals and left as it was elsewhere, so another form may be lower in them. Each value is for the lowest structure found in which the adsorbate stays whole, counted from the clean slab and the free adsorbate, and is negative for binding. A member that reacted in every start, or in effect in its lowest structure, is missing. Reactions weren't searched for and no barrier was calculated, so a member with no remark on a lower product may be only metastable too. Members can also differ in their cell, as each one's coverage shows, and unlike surfaces in their slab's thickness and in how fully they're ended."], "members": [{"member": "MoO2Cl2", "note": "1.1 per nm²; hydrogen-bonded; its class is unchecked against measurements", "r²SCAN+rVV10": -1.15, "rev-vdW-DF2": -0.93, "vdW-DF2": -1.05}, {"member": "MoOCl4", "note": "1.1 per nm²; hydrogen-bonded; its class is unchecked against measurements", "r²SCAN+rVV10": -2.89, "rev-vdW-DF2": -2.35, "vdW-DF2": -2.5}, {"member": "MoCl5", "note": "1.1 per nm²; hydrogen-bonded; its class is unchecked against measurements", "r²SCAN+rVV10": -2.46, "rev-vdW-DF2": -1.87, "vdW-DF2": -2.04}, {"member": "MoF6", "note": "1.1 per nm²; hydrogen-bonded; its class is unchecked against measurements", "r²SCAN+rVV10": -2.1, "rev-vdW-DF2": -1.65, "vdW-DF2": -1.99}, {"member": "Mo(CO)6", "note": "1.1 per nm²; no bond to the surface; its class is unchecked against measurements", "r²SCAN+rVV10": -0.45, "rev-vdW-DF2": -0.37, "vdW-DF2": -0.42}, {"member": "Mo(C6H6)2", "note": "1.1 per nm²; no bond to the surface; its class is unchecked against measurements", "r²SCAN+rVV10": -0.66, "rev-vdW-DF2": -0.54, "vdW-DF2": -0.56}, {"member": "Mo(NMe2)4", "note": "1.1 per nm²; no bond to the surface; its class is unchecked against measurements", "r²SCAN+rVV10": -0.75, "rev-vdW-DF2": -0.64, "vdW-DF2": -0.67}, {"member": "Mo(NtBu)2(NMe2)2", "note": "0.7 per nm²; no bond to the surface; its class is unchecked against measurements", "r²SCAN+rVV10": -0.97, "rev-vdW-DF2": -0.79, "vdW-DF2": -0.84}], "agreement": {"margin": 0.05, "all methods": {"on_each_member's_sign": {"agree": 8, "disagree": 0}, "on_each_pair's_order": {"agree": 27, "disagree": 0, "too_close_to_tell": 1}}, "rev-vdW-DF2 against r²SCAN+rVV10": {"on_each_member's_sign": {"agree": 8, "disagree": 0}, "on_each_pair's_order": {"agree": 28, "disagree": 0}, "mean_difference": 0.286, "mean_absolute_difference_as_percent_of_the_mean_size": 20.0, "mean_absolute_difference_in_changes_between_members_as_percent_of_their_mean_size": 22.3}, "vdW-DF2 against r²SCAN+rVV10": {"on_each_member's_sign": {"agree": 8, "disagree": 0}, "on_each_pair's_order": {"agree": 27, "disagree": 0, "too_close_to_tell": 1}, "mean_difference": 0.17, "mean_absolute_difference_as_percent_of_the_mean_size": 11.9, "mean_absolute_difference_in_changes_between_members_as_percent_of_their_mean_size": 14.5}}}]}